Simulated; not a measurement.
{"formula": "MnNb3Te6", "space_group": "P6_322", "property": "magnetic ground state among collinear orders", "method": {"name": "r²SCAN+rVV10", "program": "dft", "known_error": "On metals of V to Ni other than oxides and halides in our tests, it told rightly whether a magnet has a net moment or is an antiferromagnet in 82 of 96, made strong magnets' net moments 14% too large on average, and gave moments to 13 of 22 that have no magnetic order. Its competing phases and elements may have used any of our builds. Put on one zero, their energies agreed within 0.13 meV per atom in nine of ten, but about one magnetic run in fifty ended in another state."}, "notes": ["The moments are spins alone, and a site's is that within a sphere whose radius is about 0.4 of its atom's shortest bond.", "A label such as Nb1 counts that element's sites, in the structure's order.", "The values with spin–orbit coupling rest on a further run, with no atom moved and the spins started along c. All the others leave it out.", "Plain r²SCAN's moments in the antiferromagnetic metals that we tested were about right where the measured ones are large, but 1 to 2 μB too high where those are about 2 μB or less. Plain r²SCAN also gives moments, small or large, to many metals that have no magnetic order."], "caution": "Some of these results are doubtful; see the notes after them.", "structure": {"cell": {"a": 6.503, "c": 13.838}, "sites": [["Mn", "2c", "1/3", "2/3", 0.25], ["Nb", "2a", 0, 0, 0], ["Nb", "4f", "1/3", "2/3", 0.003], ["Te", "12i", 0.0107, 0.335, 0.6286]], "relaxed_in": "r²SCAN+rVV10", "starting_structure": "a guess, made by putting other elements into another crystal's structure, and relaxing or resizing it with learned potentials"}, "values": {"magnetic_order": "antiferromagnetic", "kind_of_order_is_decided_in_this_method": true, "net_moment_μB_per_formula_unit": 0.0, "site_moments_μB": {"Mn": [4.19, -4.19], "Nb1": [0.04, -0.04], "Nb2": [0.06, -0.06]}, "with_spin_orbit": {"sizes_of_spin_moments_μB": {"Mn": 4.19}}, "without_it_on_the_same_k_points": {"sizes_of_spin_moments_μB": {"Mn": 4.19}}, "list_of_orders": [{"order": "the ground state's order (spins opposed in 2/3 of the Mn–Mn pairs at 6.50 Å and 2/3 at 7.87 Å)", "energy_meV_per_magnetic_atom": -10.0}, {"order": "spins opposed in 2/3 of the Mn–Mn pairs at 6.50 Å and half at 7.87 Å", "energy_meV_per_magnetic_atom": -4.8}, {"order": "spins opposed in 2/3 of the Mn–Mn pairs at 6.50 Å and 1/3 at 7.87 Å", "energy_meV_per_magnetic_atom": -2.0}, {"order": "parallel spins", "energy_meV_per_magnetic_atom": 0}]}, "ground_state": {"method": "r²SCAN+rVV10", "program": "dft", "energy_above_hull_meV_per_atom": 10}, "notes_on_the_results": {"notes": ["By their coarse meshes of k-points, the list's energies can be several meV off.", "Spins are opposed in 2/3 of the Mn–Mn pairs at 6.50 Å and in 2/3 at 7.87 Å. The spins form alternating (110) layers, 3.3 Å apart. With its spins parallel, the net moment is 4.41 μB per formula unit, which counts the spin outside the spheres too.", "This is the lowest state found from eight collinear starts. The list's distances and energies, per Mn, are from rougher runs with fewer k-points, on the structure relaxed from parallel spins. With the full k-points, and relaxed only where that promised a gain, this state lies 13.0 meV per Mn below parallel spins. Relaxing this order promised next to no gain, so its structure is the one to which the parallel start relaxed. The list leaves out further states, from +2.1 up."]}}